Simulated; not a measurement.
{"film": "amorphous In–Ga–Sn oxide (In:Ga:Sn = 4:1:1)", "defect": "one H in an oxygen vacancy", "series": "Single H atoms in oxygen vacancies in amorphous In–Ga–Sn oxide (In:Ga:Sn = 4:1:1), from site to site", "method": "Plane-wave PAW DFT in our DFT code, at the one k-point (¼, ¼, ¼) and at the film's own fixed lattice. r²SCAN found the structures, with the middle of a smooth cutoff at 330 eV in the searches and then at 540 eV. HSE06, DD-PBE0 and HISS are single points at those structures, at 510 eV. DD-PBE0 has 1/ε∞ = 0.254 of exact exchange, by the film's calculated ε∞, and HISS is a double range-separated hybrid. An even number of electrons was relaxed without spin, and then tested for a lower magnetic state in r²SCAN, but in the hybrids only at saddles with a narrow gap. \"HSE06, relaxed\" is no single point, but has each structure converged again in HSE06. At each charge DFT relaxed starting structures about the site, and for a full shell that stayed there a learned potential proposed more. The lowest form at the site was taken, which needn't be the lowest in the cell. Where hops were searched, it then settled, step by step, into any lower minimum that it reaches with its electrons kept, either over less than 0.2 eV or, if that minimum is no hop away, by a way no higher than its lowest hop. Values are for the settled form unless they say otherwise. Only forms with the H on metal were searched, and a hydroxyl beside trapped electrons may lie lower, as one did by 1.1 eV in r²SCAN in a cell of amorphous SnO₂. Further electrons count as the defect's if a metal within 4.2 Å of the H has a good share of them, so their trap may be a new bond beside it. Some starts at −1 moved metals, an O or the H by 1 to 3 Å to make room for one, and how fast such a form arises is unknown. The learned potential followed up only the first round of those starts, and only where that gave a new or lower form. A hop moves an O or H by over 1.5 Å to another site, or changes what an H is bonded to. It keeps any trapped electrons at every minimum and saddle on its way, and in r²SCAN has a barrier back of at least 0.15 eV. Its barrier is r²SCAN's highest saddle over the start, with no zero-point energy or correction for images. Where it has several, those within 0.1 eV of that one were tested too, and some lower ones, as where its prefactor is large. Its rate adds the waiting time over any of them that lengthens the wait by a quarter or more in some method. An untested one may still be the slowest. A rate is along that one way, and counts no time in any minimum but the start. A hop's end may fall further. A single hop may be undone, so these aren't the activation energies of diffusion. Climbing-image nudged elastic bands (NEBs) ran towards the likeliest neighbouring minima. A saddle was sought at each hump, and any that converged was relaxed down both sides, until saddles, or NEBs with no hump, joined the two ends, or a few rounds had run. The lowest hops found are given, with each sort of end in turn. Rates are from harmonic transition-state theory with quantum modes and no thermal expansion, times Skodje and Truhlar's tunnelling factor for a parabolic barrier. A prefactor is one saddle's rate divided by exp(−barrier/kT), so it includes the zero-point energy, which the barrier leaves out. Every method's rate has r²SCAN's prefactor, in which any other mode within 15 cm⁻¹ of zero counts as 15. The modes are the whole cell's, at the lower cutoff. Structures and charges are r²SCAN's. A metal counts as bonded to O and to H within 2.65 and 2.45 Å for In, 2.35 and 2.2 Å for Ga and 2.6 and 2.35 Å for Sn. A bond to O is broken or made if it passes that by 0.15 Å on both sides. Coordinates are in Å from the O, the vacant site, the H or the middle of two H.", "film's_making": "The film is modelled by 6 cubic and periodic cells of 155 atoms, with no surface and no hydrogen of their own. They're fully oxidised (In at +3, Ga at +3, Sn at +4), so no cation dopes them, and they have no carriers. A learned potential cooled each from a melt, at 30 K/ps from 1,900 to 700 K, at no pressure. Its cations began mixed at random, and cells so small can't show whether they would separate. r²SCAN relaxed the cells to zero pressure, though a cube keeps a shear stress, mostly of 1 to 2 GPa, and aged them: it put a vacancy (neutral, and +2) or a proton at each O, or a hydride beside each metal atom, relaxed, undid that and relaxed again, and kept forms that were over 0.04 eV lower with no O–O or metal–metal bond. A wider search can still find lower ones. A sputtered or ALD film isn't made so, and its structure may differ.", "known_errors": "A random sample of defects was repeated, across some tens of amorphous oxides of In or Sn with various other cations. At the same structures, 55 r²SCAN barriers differed in VASP by 0.04 eV (root mean square; 5% of their mean). Against the RPA at the same structures, 227 barriers differed by 14% of their mean in r²SCAN, 8% in HSE06, 7% in DD-PBE0 and 18% in HISS (root mean squares). On average r²SCAN's were 7% lower, and HISS's 7% higher. The following tests are of the same methods in amorphous In–Ga–Zn oxides, and not in this film. At 34 sites r²SCAN's search was repeated with twice the effort and another seed. Of their 50 lowest barriers, 37 stayed within 0.05 eV. The rest moved by a median of 24%, and three several-fold, mostly as the defect began in another form. At the full cutoff and with opposite finite differences, 12 hops' r²SCAN prefactors moved by 0.08 of a decade (root mean square; 20%), but the harmonic approximation itself wasn't tested. Converged again in cells eight times as large, in r²SCAN at the lower cutoff, 61 barriers moved by 0.10 eV (root mean square; 12% of their mean), and most where the defect rearranges the film widely. Nine more had saddles whose filled level lay over r²SCAN's conduction edge or within 0.3 eV of it, and at least four of those ionised. Even with their electrons kept at the defect, the nine fell by 25% on average (17% in HSE06 at those structures), and two by over 75%.", "lab_check": "Nothing that this method gives for defects in this film has been checked against measurements. Against six measured amorphous oxides with Sn or Mg, HSE06's gaps were on average 31% too narrow, and HISS's and DD-PBE0's 12 and 15% off (root mean squares). What follows is of the same method in oxides of In, Ga and Zn alone. We found no measured barrier or rate that is known to be this defect's, so these values are unchecked. Models of films' anneals and transistors' drift that were built on like calculations have missed their tests against measurements.", "cell": {"atoms": "In40 Ga10 Sn10 O95", "side_Å": 12.67, "film's_density_g/cm³": 6.61}, "site": "cell 4, site 120 (InGa2), an O that was chosen at random, apart from its cell's others", "charges": [{"charge": "+1", "start": {"vacant_O_site_in_the_perfect_film": {"its_metals_(and_how_many_O_each_has)": "Ga at 1.87 Å (4 O), Ga at 1.89 Å (5 O), In at 2.13 Å (5 O)", "Bader_charge_e": -1.32, "electron's_potential_energy_over_the_mean_at_O_eV": -0.52}, "hydrogen_is": "H on metal", "hydrogen": [{"nearest_O_Å": 2.736, "its_metals": "Ga at 1.66 Å (3 O), In at 2.13 Å (4 O)", "Bader_charge_e": -0.45}]}, "search": "36 relaxations at neighbouring places, 29 NEBs and 35 saddles", "hops": [{"hop": "from H on metal to a hydroxyl", "saddles_on_the_way": 1, "H_moves_Å": [1.39], "film's_change": {"furthest_move": "O by 0.81 Å", "move_over_0.5_Å": "2 O", "bonds_broken": "4 In–O", "bonds_made": "2 In–O"}, "saddle": {"its_unstable_mode_moves_most": "H", "hydrogen": [{"nearest_O_Å": 1.458, "its_metals": "Ga at 1.86 Å (3 O)", "Bader_charge_e": -0.05}], "atoms_within_3.5_Å_of_the_moving_H_xyz": "H 0.00 0.00 0.00; O -0.06 -0.91 -1.14; Ga 0.85 1.14 1.19; Ga -1.18 0.09 -2.18; In -2.32 0.53 0.97; Ga 1.69 -1.88 -1.16; O -2.60 -0.70 -0.88; O 2.60 -0.20 -1.28; O 1.61 -2.44 0.63; O -1.57 -2.13 1.62; O 2.70 1.06 1.26; O 0.45 3.01 0.95; O 0.26 1.14 2.99; O 0.38 1.49 -2.89", "imaginary_wavenumber_cm⁻¹": 1225}, "end": {"hydrogen_is": "a hydroxyl", "hydrogen": [{"nearest_O_Å": 0.978, "next_O_Å": 2.66, "between_those_O_Å": 2.6, "nearest_O's_metals": "Ga at 1.90 Å (4 O), Ga at 2.11 Å (5 O)", "Bader_charge_e": 0.54}], "trapped_electrons": {"of_the_highest_filled_level": "In with 3 O has 22% (and gains 0.73 e), Ga with 3 O has 11% (and gains 0.42 e)", "closest_of_those_metals": "In–Ga at 3.09 Å, against 3.33 in the perfect film"}}, "end_over_the_start_eV": {"r²SCAN": 0.37, "HSE06": 0.36, "DD-PBE0": 0.38, "HISS": 0.58}, "barrier_eV": {"r²SCAN": 1.23, "HSE06": 1.5, "DD-PBE0": 1.52, "HISS": 1.96, "HSE06, relaxed": 1.5}, "barrier's_range_across_methods": {"eV": 0.73, "percent_of_their_mean": 48}, "zero-point_change_eV": -0.15, "rates": {"100 °C": {"prefactor_THz": 9800.0, "log10_of_the_rate_per_second": {"r²SCAN": -0.6, "HSE06": -4.3, "DD-PBE0": -4.5, "HISS": -10.5, "HSE06, relaxed": -4.2}, "range_in_decades": 9.9, "H's_rate_over_D's": 3.7}, "250 °C": {"prefactor_THz": 2400.0, "log10_of_the_rate_per_second": {"r²SCAN": 3.5, "HSE06": 0.9, "DD-PBE0": 0.8, "HISS": -3.5, "HSE06, relaxed": 0.9}, "range_in_decades": 7.1, "H's_rate_over_D's": 2.2}, "400 °C": {"prefactor_THz": 1400.0, "log10_of_the_rate_per_second": {"r²SCAN": 5.9, "HSE06": 3.9, "DD-PBE0": 3.8, "HISS": 0.4, "HSE06, relaxed": 3.9}, "range_in_decades": 5.5, "H's_rate_over_D's": 1.8}}, "notes": ["At the end, relaxing in HSE06 led to another structure, with a move of 0.7 Å, so that has no value.", "Its prefactor is unusually large, as the modes are much softer at the saddle. The harmonic rate may be too high."]}, {"hop": "from H on metal to a hydroxyl", "saddles_on_the_way": 2, "H_moves_Å": [1.73], "film's_change": {"furthest_move": "In by 0.66 Å", "move_over_0.5_Å": "1 In and 1 O", "bonds_broken": "1 In–O and 1 Ga–O", "bonds_made": "4 In–O"}, "saddle": {"its_unstable_mode_moves_most": "H", "hydrogen": [{"nearest_O_Å": 1.432, "next_O_Å": 2.59, "between_those_O_Å": 2.83, "nearest_O's_metals": "Ga at 1.86 Å (4 O), Ga at 1.91 Å (5 O), In at 2.34 Å (7 O)", "its_metals": "Ga at 1.73 Å (3 O)", "Bader_charge_e": 0.04}], "atoms_within_3.5_Å_of_the_moving_H_xyz": "H 0.00 0.00 0.00; O 1.03 -0.43 -0.89; Ga 0.11 1.01 1.41; O 1.96 0.93 1.41; Ga 0.77 -2.30 -1.17; Ga 1.23 0.74 -2.33; O -1.28 -1.87 -1.59; O 0.64 -2.85 0.61; Ga -2.20 -0.36 -2.16; O -0.33 2.87 1.20; In 3.15 -0.23 0.09; O -0.38 1.46 -2.83; In -3.15 0.35 1.04; O -0.41 0.96 3.26", "imaginary_wavenumber_cm⁻¹": 1248}, "end": {"hydrogen_is": "a hydroxyl", "hydrogen": [{"nearest_O_Å": 0.977, "next_O_Å": 2.52, "between_those_O_Å": 2.71, "nearest_O's_metals": "Ga at 1.90 Å (4 O), Ga at 1.95 Å (5 O), In at 2.52 Å (7 O)", "Bader_charge_e": 0.54}], "trapped_electrons": {"of_the_highest_filled_level": "In with 4 O has 18% (and gains 0.53 e), Ga with 3 O has 17% (and gains 0.65 e)", "closest_of_those_metals": "In–Ga at 3.02 Å, against 3.33 in the perfect film"}}, "end_over_the_start_eV": {"r²SCAN": 0.43, "HSE06": 0.46, "DD-PBE0": 0.47, "HISS": 0.69, "HSE06, relaxed": 0.5}, "barrier_eV": {"r²SCAN": 1.26, "HSE06": 1.46, "DD-PBE0": 1.48, "HISS": 1.79, "HSE06, relaxed": 1.51}, "barrier's_range_across_methods": {"eV": 0.54, "percent_of_their_mean": 36}, "zero-point_change_eV": -0.08, "rates": {"100 °C": {"prefactor_THz": 110.0, "log10_of_the_rate_per_second": {"r²SCAN": -2.9, "HSE06": -5.7, "DD-PBE0": -6.0, "HISS": -10.2, "HSE06, relaxed": -6.3}, "range_in_decades": 7.2, "H's_rate_over_D's": 3.4}, "250 °C": {"prefactor_THz": 37.0, "log10_of_the_rate_per_second": {"r²SCAN": 1.5, "HSE06": -0.5, "DD-PBE0": -0.7, "HISS": -3.7, "HSE06, relaxed": -0.9}, "range_in_decades": 5.2, "H's_rate_over_D's": 2.0}, "400 °C": {"prefactor_THz": 25.0, "log10_of_the_rate_per_second": {"r²SCAN": 4.0, "HSE06": 2.4, "DD-PBE0": 2.3, "HISS": 0.0, "HSE06, relaxed": 2.1}, "range_in_decades": 4.0, "H's_rate_over_D's": 1.7}}}, {"hop": "H moves among the metals", "saddles_on_the_way": 2, "H_moves_Å": [3.88], "film's_change": {"furthest_move": "O by 1.03 Å", "move_over_0.5_Å": "3 O and 1 Ga", "bonds_broken": "3 In–O", "bonds_made": "3 In–O and 1 Ga–O"}, "saddle": {"its_unstable_mode_moves_most": "H", "hydrogen": [{"nearest_O_Å": 2.226, "its_metals": "In at 1.78 Å (3 O)", "Bader_charge_e": -0.34}], "atoms_within_3.5_Å_of_the_moving_H_xyz": "H 0.00 0.00 0.00; In 0.62 -1.35 0.97; O -2.15 -0.32 0.49; O 1.96 -1.46 -0.59; In -1.93 -1.22 -1.36; O -0.35 -0.26 -2.73; O 0.96 -0.29 2.71; In -2.35 1.80 0.09; O 0.03 2.46 1.83; O -2.51 0.89 -1.94; Ga 2.18 -1.01 -2.35; Ga 1.46 3.03 0.87", "imaginary_wavenumber_cm⁻¹": 98}, "end": {"hydrogen_is": "H on metal", "hydrogen": [{"nearest_O_Å": 2.436, "its_metals": "In at 1.88 Å (5 O), In at 1.96 Å (4 O)", "Bader_charge_e": -0.44}]}, "end_over_the_start_eV": {"r²SCAN": 1.84, "HSE06": 1.72, "DD-PBE0": 1.72, "HISS": 1.7}, "barrier_eV": {"r²SCAN": 2.4, "HSE06": 2.21, "DD-PBE0": 2.21, "HISS": 2.08, "HSE06, relaxed": 2.28}, "barrier's_range_across_methods": {"eV": 0.32, "percent_of_their_mean": 14}, "zero-point_change_eV": 0.06, "rates": {"100 °C": {"prefactor_THz": 0.5, "log10_of_the_rate_per_second": {"r²SCAN": -20.7, "HSE06": -18.2, "DD-PBE0": -18.2, "HISS": -16.4, "HSE06, relaxed": -19.1}, "range_in_decades": 4.3, "H's_rate_over_D's": 1.2}, "250 °C": {"prefactor_THz": 0.72, "log10_of_the_rate_per_second": {"r²SCAN": -11.2, "HSE06": -9.4, "DD-PBE0": -9.5, "HISS": -8.2, "HSE06, relaxed": -10.1}, "range_in_decades": 3.1, "H's_rate_over_D's": 1.1}, "400 °C": {"prefactor_THz": 0.85, "log10_of_the_rate_per_second": {"r²SCAN": -6.0, "HSE06": -4.6, "DD-PBE0": -4.6, "HISS": -3.6, "HSE06, relaxed": -5.1}, "range_in_decades": 2.4, "H's_rate_over_D's": 1.1}}, "notes": ["At the end, relaxing in HSE06 led to another structure, with a move of 0.8 Å, so that has no value."]}]}], "note_on_the_runs": "A run of rough relaxations has up to four, with the time of all and the steps of the longest.", "run_times": ["rough r²SCAN relaxations of a search, in our DFT code, 9 runs (155 atoms): 525 to 939 s each on 4 vCPUs (AMD EPYC).", "rough r²SCAN bands, with their saddles and descents, in our DFT code, 29 runs (155 atoms): 216 to 3,128 s each on 4 vCPUs (AMD EPYC, Intel Xeon).", "r²SCAN saddle search and single point, in our DFT code, 3 runs (155 atoms): 294 to 398 s each on 8 vCPUs (AMD EPYC, Intel Xeon).", "single points in HSE06, DD-PBE0, HISS, with the search for lower states, in our DFT code, 6 runs (155 atoms): 40 to 50 s each on one H100.", "HSE06 saddle search and single point, in our DFT code, 3 runs (155 atoms): 32 to 38 s each on one H100.", "r²SCAN relaxation and single point, in our DFT code, 3 runs (155 atoms): 302 to 524 s each on 8 vCPUs (AMD EPYC, Intel Xeon).", "HSE06 relaxation and single point, in our DFT code, 3 runs (155 atoms): 23 to 28 s each on one H100.", "the whole cell's rough r²SCAN force constants, by finite differences, in our DFT code, 4 runs (155 atoms): 161 to 187 s each on one H100."]}